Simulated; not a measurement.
{"series": "Ordered monolayers: R = octadecyl; bare TiN(100); 3.20 molecules per nm²", "what_changes": "the head", "about": "These values are gathered from the members' own records, and the series may have further members that aren't given here. A pair of members is compared in the methods that have both. The methods disagree on it if two put it in opposite orders, each by more than any stated margin, and it's otherwise too close to tell if one is within that margin. Signs are counted likewise. A percentage is null where the mean size is within the margin. Agreement between methods doesn't show that they're right.", "quantities": [{"quantity": "the energy of the equation, per molecule, in eV", "methods_and_checks": ["Plane-wave PAW DFT in VASP 6.6.1, at 0 K with no vibrations. rev-vdW-DF2 relaxed the structures, and r²SCAN+rVV10, optB88-vdW and BEEF-vdW are single points on those. These calculations missed our marks against measured monolayers, as their changes of work function are off by 69 to 87%, mostly too negative, and their energies are unchecked. A second, harder search of 55 random layers found a packing over 0.1 eV lower for 3 of them, by up to 0.3 eV (16%). It moved their changes of work function, which depend strongly on the packing, by about 0.14 eV (12%) on average, and by up to 1.6 eV."], "members": [{"member": "R–COOH → RCOO* + ½ H₂", "rev-vdW-DF2": -3.61, "r²SCAN+rVV10": -3.87, "optB88-vdW": -4.39, "BEEF-vdW": -3.2}, {"member": "R–C≡CH → RCC* + ½ H₂", "rev-vdW-DF2": -1.83, "r²SCAN+rVV10": -2.03, "optB88-vdW": -2.53, "BEEF-vdW": -1.33}, {"member": "R–NH₂ → RNH₂*", "rev-vdW-DF2": -2.35, "r²SCAN+rVV10": -2.51, "optB88-vdW": -3.0, "BEEF-vdW": -1.69}, {"member": "R–OH → RO* + ½ H₂", "rev-vdW-DF2": -2.68, "r²SCAN+rVV10": -2.88, "optB88-vdW": -3.42, "BEEF-vdW": -2.31}, {"member": "R–PO(OH)₂ → RPO₃* + H₂", "rev-vdW-DF2": -4.42, "r²SCAN+rVV10": -4.82, "optB88-vdW": -5.28, "BEEF-vdW": -3.98}, {"member": "R–PO(OH)₂ → RPO₃H* + ½ H₂", "rev-vdW-DF2": -4.44, "r²SCAN+rVV10": -4.79, "optB88-vdW": -5.24, "BEEF-vdW": -3.79}, {"member": "R–SH → RS* + ½ H₂", "rev-vdW-DF2": -2.64, "r²SCAN+rVV10": -2.82, "optB88-vdW": -3.33, "BEEF-vdW": -2.02}, {"member": "R–SO₃H → RSO₃* + ½ H₂", "rev-vdW-DF2": -4.06, "r²SCAN+rVV10": -4.41, "optB88-vdW": -4.86, "BEEF-vdW": -3.53}], "agreement": {"margin": 0.1, "all methods": {"on_each_member's_sign": {"agree": 8, "disagree": 0}, "on_each_pair's_order": {"agree": 26, "disagree": 0, "too_close_to_tell": 2}}, "r²SCAN+rVV10 against rev-vdW-DF2": {"on_each_member's_sign": {"agree": 8, "disagree": 0}, "on_each_pair's_order": {"agree": 26, "disagree": 0, "too_close_to_tell": 2}, "mean_difference": -0.262, "mean_absolute_difference_as_percent_of_the_mean_size": 8.1, "mean_absolute_difference_in_changes_between_members_as_percent_of_their_mean_size": 9.0}, "optB88-vdW against rev-vdW-DF2": {"on_each_member's_sign": {"agree": 8, "disagree": 0}, "on_each_pair's_order": {"agree": 26, "disagree": 0, "too_close_to_tell": 2}, "mean_difference": -0.752, "mean_absolute_difference_as_percent_of_the_mean_size": 23.1, "mean_absolute_difference_in_changes_between_members_as_percent_of_their_mean_size": 7.0}, "BEEF-vdW against rev-vdW-DF2": {"on_each_member's_sign": {"agree": 8, "disagree": 0}, "on_each_pair's_order": {"agree": 26, "disagree": 0, "too_close_to_tell": 2}, "mean_difference": 0.522, "mean_absolute_difference_as_percent_of_the_mean_size": 16.1, "mean_absolute_difference_in_changes_between_members_as_percent_of_their_mean_size": 11.2}}}, {"quantity": "the change of work function, in eV"}]}